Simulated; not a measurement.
{"film": "amorphous In–Ga–Zn oxide (In:Ga:Zn = 3:1:2)", "defect": "one added O", "series": "Added O atoms in amorphous In–Ga–Zn oxide (In:Ga:Zn = 3:1:2), from site to site", "method": "Plane-wave PAW DFT in our DFT code, at the one k-point (¼, ¼, ¼) and at the film's own fixed lattice. r²SCAN found the structures, with the middle of a smooth cutoff at 330 eV in the searches and then at 540 eV. HSE06, DD-PBE0 and HISS are single points at those structures, at 510 eV. DD-PBE0 has 1/ε∞ = 0.26 of exact exchange, by the film's calculated ε∞, and HISS is a double range-separated hybrid. An even number of electrons was relaxed without spin, and then tested for a lower magnetic state in r²SCAN, but in the hybrids only at a peroxide's saddles with a narrow gap. \"HSE06, relaxed\" is no single point, but has each structure converged again in HSE06. At each charge DFT relaxed starting structures about the site. Where a first round of those gave a form of the wanted sort, with an even number of electrons, a learned potential proposed more. The lowest form of that sort was taken, which needn't be the lowest in the cell. Where hops were searched, it then settled, step by step, into any lower minimum that it reaches with its charge kept, either over less than 0.2 eV or, if that minimum is no hop away, by a way no higher than its lowest hop. The film wasn't annealed about it. At −2 the added O is an oxide ion like the rest, and is taken to be the one that is left over when all O are matched to the perfect film's sites by the least movement. At 0 two O are bonded, as a peroxide. The first starts lay within about 3.5 Å of the chosen O, and were followed wherever they relaxed to. The charge −1, which has one hole within 4.2 Å of the added O, was searched from their forms. A single hole counts as trapped if two atoms have at least 0.45 of its spin in r²SCAN, by Hirshfeld's moments. r²SCAN tends to spread a hole, and to distort the film too little about it. It may find none where a hybrid would, and the hybrids' single points may bind one too weakly. That, or a missed form, would make the correlation energy U too low. So a hole was also relaxed in HSE06 directly, with the metals pushed back from one O near the defect, and the spin set there. It began from r²SCAN's lowest minimum, or from the form with no hole, and r²SCAN's starts may include its result. In \"HSE06, relaxed\", levels and comparisons between sites take the lower of the two forms, unless that hole went over 4.2 Å away. Where it's over 0.1 eV the lower, those comparisons leave out the other methods' values that involve this charge, as a film's means always do. They leave out those values in every method where HSE06's hole didn't stay at the defect, and r²SCAN's lies over 0.2 eV above one that spread or went elsewhere. A hop moves the defect by over 1.5 Å, or changes which anions are bonded to each other. It keeps its charge all the way, and in r²SCAN has a barrier back of at least 0.15 eV. Ways on which the charge leaves for a band weren't aimed at, and don't count. An oxide ion often moves by pushing on the next, so any O within 3 Å of it may make that move. But where the spare's own place moves no more than 1.5 Å, it's called a rearrangement, and isn't ranked among the ion's hops. A peroxide's paths were searched without spin, so a lower one on which its two holes part would be missed. A hop's barrier is r²SCAN's highest saddle over the start, with no zero-point energy or correction for images. Where it has several, those within 0.1 eV of that one were tested too, and some lower ones, as where its prefactor is large. So was every saddle at which a peroxide's bond is over 1.6 Å long, or shared with a third O, as the hybrids raise those. Its rate adds the waiting time over any of them that lengthens the wait by a quarter or more in some method. An untested one may still be the slowest. A rate is along that one way, and counts no time in any minimum but the start. A hop's end may fall further. A single hop may be undone, so these aren't the activation energies of diffusion. Climbing-image nudged elastic bands (NEBs) ran towards the likeliest neighbouring minima. A saddle was sought at each hump, and any that converged was relaxed down both sides, until saddles, or NEBs with no hump, joined the two ends, or a few rounds had run. The lowest hops found are given, with each sort of end in turn. Rates are from harmonic transition-state theory with quantum modes and no thermal expansion, times Skodje and Truhlar's tunnelling factor for a parabolic barrier. A prefactor is one saddle's rate divided by exp(−barrier/kT), so it includes the zero-point energy, which the barrier leaves out. Every method's rate has r²SCAN's prefactor, in which any other mode within 15 cm⁻¹ of zero counts as 15. The modes are the whole cell's, at the lower cutoff. Structures and charges are r²SCAN's. A way that was still unjoined after a few rounds of NEBs was dropped, unless those put it under every joined hop, in which case more were run. In, Ga and Zn count as bonded to O, F or N within 2.65, 2.35 and 2.5 Å, and to Cl within 0.35 more. Two anions are bonded within 2.1 Å, or 2.3 with Cl. A metal's count of O leaves out an added O₂. Its bond to O is broken or made if it passes that length by 0.15 Å on both sides.", "film's_making": "The film is modelled by 7 cubic, periodic and stoichiometric cells of 168 atoms, with no surface and no hydrogen of their own. A learned potential cooled each from a melt, at 10 K/ps from 1,900 to 700 K, at no pressure. 1 more of this film's cells was dropped for beginning to crystallise. r²SCAN relaxed the cells to zero pressure, though a cube keeps a shear stress of about 1 GPa, and aged them: it put a vacancy (neutral, and +2) or a proton at each O, or a hydride beside each metal atom, relaxed, undid that and relaxed again, and kept any form that was over 0.04 eV lower with no O–O or metal–metal bond. A wider search can still find lower ones. A sputtered or ALD film isn't made so, and its structure may differ.", "known_errors": "At 14 sites of seven such defects in two compositions, r²SCAN's search was repeated with about twice the starts and paths. Two, of F and Cl in an O's place, found lower starts and hadn't ended. Of the others' 14 lowest barriers, eight stayed within 0.05 eV, and six fell, by 3 to 23%, so a lower hop is often missed. Converged again in cells four times as large, in r²SCAN at the lower cutoff, 13 barriers moved by 0.06 eV (root mean square; 4% of their mean), and one of them by about 20%. Another, which moves 26 atoms, didn't converge there. At the same structures, 94 r²SCAN barriers, none of them O₂'s, differed in VASP by 0.05 eV (root mean square; 4% of their mean), and the oxide ion's by 9%. Against the RPA at the same structures, 131 barriers of F, Cl, N₂ and the oxide ion differed by 8% in r²SCAN, 4% in HSE06, 5% in DD-PBE0 and 14% in HISS (root mean squares, over their mean of 1.3 eV). But 31 of a peroxide were on average 5% under the RPA's in r²SCAN, and 28% over it in HSE06, 33% in DD-PBE0 and 55% in HISS. These defects' prefactors weren't tested, and nor was the harmonic approximation.", "lab_check": "We know of no measured barrier or rate that is surely this defect's, so these values are unchecked.", "cell": {"atoms": "In36 Ga12 Zn24 O96", "side_Å": 12.86, "film's_density_g/cm³": 6.19}, "site": "cell 6, site 148, an O that was chosen at random, apart from its cell's others", "charges": [{"charge": "−2", "start": {"it_is": "an oxide ion", "its_anions": [{"atom": "O", "its_metals_(and_how_many_O_each_has)": "Zn at 1.93 Å (4 O), Zn at 1.95 Å (5 O), Zn at 1.99 Å (4 O), In at 2.24 Å (6 O)", "Bader_charge_e": -1.3}]}, "other_charges'_lowest_forms,_with_electrons_at_the_conduction_edge": {"0": {"away_Å": 3.4, "over_this_start,_with_that_move_but_no_barrier_eV": {"r²SCAN": 1.33, "HSE06": 1.63, "DD-PBE0": 2.32, "HISS": 2.53, "HSE06, relaxed": 1.7}}, "−1": {"away_Å": 0.1, "over_this_start,_with_that_move_but_no_barrier_eV": {"r²SCAN": 0.54, "HSE06": 1.02, "DD-PBE0": 1.38, "HISS": 1.52, "HSE06, relaxed": 0.98}}}, "search": "22 relaxations at neighbouring places, 11 NEBs and 16 saddles, some of which may be the same", "hops": [{"hop": "the spare oxide ion moves on", "the_spare's_place_moves,_whichever_O_takes_it,_by_Å": 2.22, "saddles_on_the_way": 3, "film's_change": {"furthest_move": "O by 2.22 Å", "move_over_0.5_Å": "2 O and 1 Zn", "bonds_broken": "2 In–O and 3 Zn–O", "bonds_made": "2 In–O and 2 Zn–O"}, "saddle": {"its_unstable_mode_moves_most": "O", "moving_O's_metals": "Zn at 1.94 Å (4 O), Zn at 2.00 Å (4 O), In at 2.34 Å (6 O), Zn at 2.45 Å (5 O)", "atoms_within_3.5_Å_of_the_moving_O_xyz": "O 0.00 0.00 0.00; Zn -0.53 0.86 1.65; Zn -0.44 -1.92 -0.30; In 1.90 1.35 -0.22; Zn -2.32 0.56 -0.56; Ga 0.16 -0.32 -2.60; O -1.51 2.25 0.19; O -1.43 0.56 -2.30; O 0.10 -2.32 1.52; O 0.78 -1.91 -1.89; O 1.07 2.02 1.67; O 1.80 0.63 -2.33; O 2.95 -0.60 0.18; In 2.08 -1.58 1.82; In -0.86 2.56 -1.98; O 0.86 3.11 -1.06; O -1.00 -0.01 3.29; O -2.00 -2.48 -1.32", "imaginary_wavenumber_cm⁻¹": 59}, "end": {"it_is": "an oxide ion", "its_anions": [{"atom": "O", "its_metals_(and_how_many_O_each_has)": "Zn at 1.99 Å (4 O), In at 2.08 Å (6 O), In at 2.13 Å (5 O)", "Bader_charge_e": -1.27}]}, "end_over_the_start_eV": {"r²SCAN": -0.06, "HSE06": -0.14, "DD-PBE0": -0.14, "HISS": -0.24, "HSE06, relaxed": -0.15}, "barrier_eV": {"r²SCAN": 0.37, "HSE06": 0.45, "DD-PBE0": 0.46, "HISS": 0.62, "HSE06, relaxed": 0.42}, "barrier's_range_across_methods": {"eV": 0.25, "percent_of_their_mean": 53}, "zero-point_change_eV": -0.05, "other_saddles_that_slow_it": [{"over_r²SCAN's_highest_eV": {"r²SCAN": -0.04, "HSE06": -0.09, "DD-PBE0": -0.09, "HISS": -0.18}, "imaginary_wavenumber_cm⁻¹": 59, "zero-point_change_eV": -0.02, "prefactor_THz": {"100 °C": 14.0, "250 °C": 13.0, "400 °C": 13.0}}, {"over_r²SCAN's_highest_eV": {"r²SCAN": -0.09, "HSE06": -0.07, "DD-PBE0": -0.08, "HISS": -0.12}, "imaginary_wavenumber_cm⁻¹": 73, "zero-point_change_eV": -0.04, "prefactor_THz": {"100 °C": 36.0, "250 °C": 32.0, "400 °C": 30.0}}], "rates": {"100 °C": {"prefactor_THz": 240.0, "log10_of_the_rate_per_second": {"HSE06": 7.9, "DD-PBE0": 7.8, "HISS": 5.9, "HSE06, relaxed": 8.2}, "range_in_decades": 2.3}, "250 °C": {"prefactor_THz": 200.0, "log10_of_the_rate_per_second": {"HSE06": 9.4, "DD-PBE0": 9.3, "HISS": 8.1, "HSE06, relaxed": 9.6}, "range_in_decades": 1.5}, "400 °C": {"prefactor_THz": 190.0, "log10_of_the_rate_per_second": {"HSE06": 10.2, "DD-PBE0": 10.1, "HISS": 9.3, "HSE06, relaxed": 10.3}, "range_in_decades": 1.1}}, "notes": ["Its rates count the other saddles given too, while the barrier and the prefactor beside them are those of r²SCAN's highest alone. A height over it is from single points at both saddles, as the search left them, with spin tested only at a narrow gap. Relaxed HSE06 takes HSE06's.", "It has no rate in r²SCAN, where at another of its saddles the highest filled level lies over the conduction edge or within 0.3 eV of it."]}, {"hop": "the spare oxide ion moves on", "the_spare's_place_moves,_whichever_O_takes_it,_by_Å": 3.83, "saddles_on_the_way": 1, "film's_change": {"furthest_move": "O by 1.70 Å", "move_over_0.5_Å": "8 O, 2 Zn and 2 In", "bonds_broken": "4 In–O, 1 Ga–O and 3 Zn–O", "bonds_made": "5 In–O, 1 Ga–O and 3 Zn–O"}, "saddle": {"its_unstable_mode_moves_most": "O", "moving_O's_metals": "Zn at 1.91 Å (4 O), In at 2.18 Å (6 O), Zn at 2.49 Å (5 O), In at 2.55 Å (6 O)", "atoms_within_3.5_Å_of_the_moving_O_xyz": "O 0.00 0.00 0.00; Zn -0.29 -1.88 -0.17; In 0.71 1.13 1.72; Zn 2.44 -0.34 -0.42; In -2.48 0.13 -0.58; O -1.52 1.77 -1.55; In 0.30 1.13 -2.61; O 2.59 1.27 0.65; O 1.91 -0.15 -2.28; O -0.65 -2.41 1.76; O -2.06 -2.04 -1.08; O 2.39 -2.09 0.76; O -3.03 -0.30 1.34; O 0.58 3.15 0.91; Zn -0.74 3.29 -0.52; O -0.96 1.32 3.01", "imaginary_wavenumber_cm⁻¹": 72}, "end": {"it_is": "an oxide ion", "its_anions": [{"atom": "O", "its_metals_(and_how_many_O_each_has)": "Zn at 1.97 Å (5 O), Zn at 2.05 Å (5 O), In at 2.07 Å (6 O), In at 2.19 Å (5 O)", "Bader_charge_e": -1.27}]}, "end_over_the_start_eV": {"r²SCAN": 0.24, "HSE06": 0.22, "DD-PBE0": 0.22, "HISS": 0.24, "HSE06, relaxed": 0.19}, "barrier_eV": {"r²SCAN": 0.65, "HSE06": 0.61, "DD-PBE0": 0.6, "HISS": 0.54, "HSE06, relaxed": 0.59}, "barrier's_range_across_methods": {"eV": 0.12, "percent_of_their_mean": 20}, "zero-point_change_eV": 0.01, "rates": {"100 °C": {"prefactor_THz": 42.0, "log10_of_the_rate_per_second": {"r²SCAN": 4.8, "HSE06": 5.4, "DD-PBE0": 5.5, "HISS": 6.4, "HSE06, relaxed": 5.7}, "range_in_decades": 1.6}, "250 °C": {"prefactor_THz": 50.0, "log10_of_the_rate_per_second": {"r²SCAN": 7.4, "HSE06": 7.9, "DD-PBE0": 7.9, "HISS": 8.5, "HSE06, relaxed": 8.0}, "range_in_decades": 1.1}, "400 °C": {"prefactor_THz": 54.0, "log10_of_the_rate_per_second": {"r²SCAN": 8.8, "HSE06": 9.2, "DD-PBE0": 9.2, "HISS": 9.7, "HSE06, relaxed": 9.3}, "range_in_decades": 0.9}}}], "barriers_of_the_other_hops_that_were_found,_in_r²SCAN_at_the_lower_cutoff_eV": [0.82, 0.94, 1.99], "notes": ["r²SCAN's search also met a minimum 0.28 eV under the start, with the defect 3.4 Å away and 7 of the atoms moved by over 0.5 Å."]}, {"charge": "0", "start": {"it_is": "a peroxide ion", "bonds": ["O–O at 1.491 Å"], "its_anions": [{"atom": "O", "its_metals_(and_how_many_O_each_has)": "Zn at 2.02 Å (5 O)", "Bader_charge_e": -0.64}, {"atom": "O", "its_metals_(and_how_many_O_each_has)": "Zn at 1.93 Å (4 O), Ga at 1.98 Å (4 O), In at 2.39 Å (6 O)", "Bader_charge_e": -0.79}]}, "other_charges'_lowest_forms,_with_electrons_at_the_conduction_edge": {"−1": {"away_Å": 3.6, "over_this_start,_with_that_move_but_no_barrier_eV": {"r²SCAN": -0.79, "HSE06": -0.61, "DD-PBE0": -0.94, "HISS": -1.01, "HSE06, relaxed": -0.72}}, "−2": {"away_Å": 3.4, "over_this_start,_with_that_move_but_no_barrier_eV": {"r²SCAN": -1.33, "HSE06": -1.63, "DD-PBE0": -2.32, "HISS": -2.53, "HSE06, relaxed": -1.7}}}, "search": "36 relaxations at neighbouring places, 16 NEBs and 19 saddles, some of which may be the same", "hops": [{"hop": "the O–O bond passes to another pair of O", "saddles_on_the_way": 1, "film's_change": {"furthest_move": "O by 1.80 Å", "move_over_0.5_Å": "2 O", "bonds_broken": "2 Zn–O", "bonds_made": "1 Zn–O"}, "saddle": {"its_unstable_mode_moves_most": "O", "bonds": ["O–O at 1.992 Å", "O–O at 2.026 Å"], "its_anions": [{"atom": "O", "its_metals_(and_how_many_O_each_has)": "Zn at 2.08 Å (5 O), In at 2.10 Å (5 O), Zn at 2.10 Å (5 O), Zn at 2.35 Å (6 O)", "Bader_charge_e": -1.03}, {"atom": "O", "its_metals_(and_how_many_O_each_has)": "Zn at 1.90 Å (5 O), Zn at 2.23 Å (6 O)", "Bader_charge_e": -0.64}, {"atom": "O", "its_metals_(and_how_many_O_each_has)": "Zn at 1.87 Å (4 O), Ga at 1.89 Å (4 O), In at 2.28 Å (6 O)", "Bader_charge_e": -1.08}], "moving_O's_metals": "Zn at 1.90 Å (5 O), Zn at 2.23 Å (6 O)", "atoms_within_3.5_Å_of_the_moving_O_xyz": "O 0.00 0.00 0.00; Zn 1.69 0.71 -0.51; O 1.58 -1.02 0.64; O -1.12 1.60 -0.53; Zn -0.15 -0.56 2.16; O -0.81 -2.21 1.26; O -0.10 1.53 2.20; O 1.06 1.28 -2.42; Ga -1.45 2.27 1.21; In -2.05 -2.09 -0.44; Zn 0.01 -0.36 -2.99; O -1.29 -1.54 -2.36; In 0.96 -2.99 0.26; Zn -2.88 1.03 -0.87; O 1.74 2.72 0.20; O -3.21 -0.50 0.33", "imaginary_wavenumber_cm⁻¹": 341}, "end": {"it_is": "a peroxide ion", "bonds": ["O–O at 1.475 Å"], "its_anions": [{"atom": "O", "its_metals_(and_how_many_O_each_has)": "Zn at 2.03 Å (5 O), In at 2.10 Å (5 O)", "Bader_charge_e": -0.7}, {"atom": "O", "its_metals_(and_how_many_O_each_has)": "Zn at 1.85 Å (4 O), Zn at 2.05 Å (5 O)", "Bader_charge_e": -0.69}]}, "end_over_the_start_eV": {"r²SCAN": -0.21, "HSE06": -0.27, "DD-PBE0": -0.28, "HISS": -0.36, "HSE06, relaxed": -0.27}, "barrier_eV": {"r²SCAN": 0.87, "HSE06": 1.25, "DD-PBE0": 1.29, "HISS": 1.52, "HSE06, relaxed": 1.24}, "barrier's_range_across_methods": {"eV": 0.65, "percent_of_their_mean": 53}, "zero-point_change_eV": -0.03, "rates": {"100 °C": {"prefactor_THz": 10.0, "log10_of_the_rate_per_second": {"r²SCAN": 1.3, "HSE06": -3.9, "DD-PBE0": -4.4, "HISS": -7.5, "HSE06, relaxed": -3.7}, "range_in_decades": 8.8}, "250 °C": {"prefactor_THz": 9.1, "log10_of_the_rate_per_second": {"r²SCAN": 4.6, "HSE06": 0.9, "DD-PBE0": 0.6, "HISS": -1.7, "HSE06, relaxed": 1.0}, "range_in_decades": 6.3}, "400 °C": {"prefactor_THz": 8.6, "log10_of_the_rate_per_second": {"r²SCAN": 6.4, "HSE06": 3.5, "DD-PBE0": 3.3, "HISS": 1.6, "HSE06, relaxed": 3.7}, "range_in_decades": 4.9}}}], "barriers_of_the_other_hops_that_were_found,_in_r²SCAN_at_the_lower_cutoff_eV": [1.06, 1.29, 1.62, 1.97], "notes": ["r²SCAN's search also met a minimum 0.21 eV under the start, with the defect 3.1 Å away and 2 of the atoms moved by over 0.5 Å.", "In r²SCAN, HSE06, DD-PBE0, HISS and relaxed HSE06, another charge's lowest form lies under the top of every hop that was found, so it may sooner change its charge in a film that has free electrons. Doing so in place may take more."]}], "note_on_the_runs": "A run of rough relaxations has up to four, with the time of all and the steps of the longest.", "run_times": ["rough r²SCAN relaxations of a search, in our DFT code, 15 runs (169 atoms): 269 to 2,143 s each on 4 vCPUs (AMD EPYC, Intel Xeon).", "rough r²SCAN bands, with their saddles and descents, in our DFT code, 27 runs (169 atoms): 601 to 8,078 s each on 4 vCPUs (AMD EPYC, Intel Xeon).", "r²SCAN saddle search and single point, in our DFT code, 3 runs (169 atoms): 360 to 661 s each on 8 vCPUs (Intel Xeon).", "single points in HSE06, DD-PBE0, HISS, with the search for lower states, in our DFT code, 5 runs (169 atoms): 40 to 63 s each on one H100.", "HSE06 saddle search and single point, in our DFT code, 3 runs (169 atoms): 34 to 41 s each on one H100.", "r²SCAN relaxation and single point, in our DFT code, 3 runs (169 atoms): 233 to 295 s each on 8 vCPUs (AMD EPYC, Intel Xeon).", "HSE06 relaxation and single point, in our DFT code, 3 runs (169 atoms): 24 to 32 s each on one H100.", "the whole cell's rough r²SCAN force constants, by finite differences, in our DFT code, 4 runs (169 atoms): 177 to 230 s each on one H100.", "the whole cell's rough r²SCAN force constants, by finite differences, in our DFT code, 3 runs (169 atoms): 12,268 to 32,233 s each on 4 vCPUs (AMD EPYC, Intel Xeon).", "single points in HSE06, DD-PBE0, HISS, with the search for lower states, in our DFT code (169 atoms): 1,036 s on 16 vCPUs (AMD EPYC).", "single points in r²SCAN, HSE06, DD-PBE0, HISS, with the search for lower states, in our DFT code, 3 runs (169 atoms): 41 to 61 s each on one H100."]}